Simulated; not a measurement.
{"formula": "LaBi2O4At", "space_group": "P4/mmm", "property": "Bader charges", "method": {"name": "r²SCAN, with Bader's analysis of the density", "program": "our DFT code", "known_error": "In our tests on over 100 crystals, our DFT code's and VASP's mean charges of an element differed by 0.01 e in the median, and by about 0.3 e at most, in perchlorates, where our DFT code's match a calculation with all the electrons."}, "notes": ["A Bader charge is not an oxidation state: in a salt it's usually smaller, and in an alloy it also counts how the atoms share the space.", "Our own script averages the atoms' charges, and gives any maximum of the density on a bond between two like atoms of a non-metal or metalloid to those atoms.", "The values leave out spin–orbit coupling.", "The remaining notes are on the crystal's structure and ground state.", "Nearly all the compounds of At from which the hull is built are copies of like elements' compounds, so a missing competing phase is likelier than usual.", "Spin–orbit coupling, left out unless a result names it, is strong in At. In our r²SCAN tests it raised four astatides' formation energies by 0.2 eV per At atom, lowered KAtF₄'s by as much, and narrowed the astatides' gaps by up to 0.9 eV.", "The ground state's two gaps alone don't show whether spin–orbit coupling has inverted the bands.", "With spin–orbit coupling a gap in r²SCAN is usually too narrow, unless the bands are inverted, so it needn't be nearer the real one than the gap without."], "values": {"mean_charges_e": {"La": 2.19, "Bi": 1.8, "O": -1.3, "At": -0.58}, "mean_basin_volumes_Å3": {"La": 17.7, "Bi": 21.2, "O": 14.2, "At": 44.1}}, "structure": {"cell": {"a": 4.023, "c": 9.943}, "sites": [["La", "1a", 0, 0, 0], ["Bi", "2h", 0.5, 0.5, 0.2558], ["O", "4i", 0, 0.5, 0.1511], ["At", "1b", 0, 0, 0.5]], "relaxed_in": "r²SCAN", "starting_structure": "a guess, made by putting other elements into another crystal's structure, with its cell estimated from like compounds, by learned potentials and a fit to DFT's volumes"}, "ground_state": {"method": "r²SCAN", "program": "our DFT code", "energy_above_hull_meV_per_atom": 0, "magnetic_order": "none"}, "notes_on_the_results": {"notes": ["The remaining notes are on the crystal's structure and ground state.", "At its size, the gap in r²SCAN is typically 20 to 40% too narrow, by our tests, and can be under half the real one."]}, "run_times": {"this_property": ["Our DFT code, r²SCAN single point with Bader charges (8 atoms, 256 k-points): 23 s on 4 vCPUs (Intel Xeon)."]}}